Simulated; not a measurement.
{"material": "P6₃/mmc Dy(10-10) on P4/nmm LaCuOS(001)", "family": "metals on semiconductors and insulators", "design": {"substrate": "LaCuOS", "film": "Dy", "fit": 1}, "method": "One abrupt interface between two stoichiometric slabs in vacuum, at 0 K, with the film strained to the substrate. Each crystal was relaxed beforehand in r²SCAN+rVV10 in VASP. The learned potential PET-MAD ranked its faces and endings, and with D3 chose the arrangement, and but for a ferromagnet set the film's thinning and inner displacements and each slab's far face, which DFT holds as they are. r²SCAN+rVV10 in our DFT code (PAW, 480 eV, dipole correction) relaxed up to 6 Å on each side of the interface, and the same atoms of each slab alone, for up to three pairs of endings. The values are those of the pair with the highest work of separation less what its two cuts cost in the potential. Band edges are those of the unstrained bulk crystals in HSE06, plus any spin–orbit shift from r²SCAN in VASP, lined up by the atoms' potentials in each slab's middle, and followed to the interface along any field there.", "check_against_measurements": {"summary": "The barriers were compared with published measurements on 249 pairs, whatever face was measured and with a pair's two barriers related by its measured gap, and were 0.45 eV off for electrons and 0.53 for holes (root mean square), with the largest misses on wide gaps. Their differences between two substrates under one metal beat predicting none, though for electrons only narrowly without the gaps of over 5 eV, but those between two metals on one substrate didn't: they were 0.44 eV off against 0.38, though 70% of those measured at 0.2 eV or more had the right sign. The works were compared with those of 62 pairs, mostly from liquid drops on ceramics or glass and then raised by 28% (the median by which the solid metals' calculated surface energies exceed their liquids' measured surface tensions), and were 0.76 J/m² too high on average, most of all on nitrides, SiC and diamond, and their differences were worse than predicting none (1.04 against 0.54 J/m²). The dipole is unchecked. Where two metals' barriers were calculated to differ by 0.65 eV or more, the measured difference was typically a third of that, so a ranking of metals is the calculation's, and may not hold in real contacts. The 25 electron barriers that were calculated at 0.6 eV or less, with 1.5 eV or more for holes, were 0.5 eV too low on average. About a fifth of the library was added after this comparison: most of its magnets, ordered alloys and semimetals, every crystal of over 24 atoms, and those with Pr, Nd or a noble gas. Eleven electron barriers with those metals, seven of them Cr's, were then 0.77 eV off, or 0.43 without Cr on BN, which was 2.2 eV too low. Three more were stopped unfinished.", "properties": {"electron barrier": {"bar": "missed, with an error in a change of substrate of 0.63 eV, against a bar of 0.40 and 1.31 for predicting no change", "least_change_taken_as_resolved": "0.65 eV"}, "hole barrier": {"bar": "missed, with an error in a change of substrate of 0.80 eV, against a bar of 0.40 and 1.71 for predicting no change", "least_change_taken_as_resolved": "0.8 eV"}}, "failed": {"a barrier's change between two metals on one substrate": "an error of 0.44 eV, against a bar of 0.40 and 0.38 for predicting no change", "work of separation": "an error in a change of 1.04 J/m², against a bar of 0.45 and 0.54 for predicting no change"}}, "warnings": ["The 4f electrons of Dy are held in the core, as for a trivalent atom.", "Nothing tests whether the two crystals would react, or whether this interface could be grown. Other faces, endings or oxygen contents can give very different values."], "caution": "Some of these results are doubtful; see the notes after them.", "substrate": {"formula": "LaCuOS", "space_group": "P4/nmm", "lattice_lengths_A": [3.965, 3.965, 8.464], "face": "(001)", "cells_in_the_ending": 1, "outer_planes_before_relaxing": "Cu, S at 1.3 Å, La at 3.0 Å", "hse06_gap_eV": 2.86, "spin_orbit_coupling_included": true, "bare_ionisation_energy_eV": 5.46, "bare_electron_affinity_eV": 2.6}, "film": {"formula": "Dy", "space_group": "P6_3/mmc", "lattice_lengths_A": [3.62, 3.62, 5.563], "face": "(10-10)", "cells_in_the_ending": 1, "outer_planes_before_relaxing": "Dy, Dy at 1.0 Å", "bare_work_function_eV": 3.44}, "fit": "3 cells of Dy(10-10) on 4 of LaCuOS(001), with [0001] along [110], in 62.9 Å² and 120 atoms; the film is strained by +3.3% and +0.8% in the plane and −1.3% along its normal", "values": {"electron_barrier_eV": 1.33, "hole_barrier_eV": 1.52, "work_of_separation_J_per_m2": 2.8, "shortest_distance_across_A": 2.59, "interface_dipole_eV": -0.49}, "standard_errors": {}, "definitions": {"electron_barrier_eV": "The substrate's conduction edge less the Fermi level.", "hole_barrier_eV": "The Fermi level less the substrate's valence edge.", "work_of_separation_J_per_m2": "The energy to part the interface into two relaxed slabs, with the film still strained.", "shortest_distance_across_A": "The shortest distance between an atom of the substrate and one of the film.", "interface_dipole_eV": "How far joining raises the film's levels against the substrate's, from where a common vacuum level puts them."}, "search": ["the learned potential PET-MAD, with D3's dispersion, relaxed 32 placings, and has a work of separation of 2.94 J/m² for this one", "LaCuOS ends, before relaxing and in one cell of its face, in Cu, S at 1.3 Å, La at 3.0 Å", "Dy ends, before relaxing and in one cell of its face, in Dy, Dy at 1.0 Å", "the potential has no spin, and was given Y in place of Dy"], "other_endings": [], "bonding": "shortest distance across 2.59 Å (Dy–Cu, the film's atom first); contacts within 1.17 times their covalent radii and 0.7 Å of both atoms' shortest: Dy–Cu 25.4 per nm² at 2.59–3.05 Å, Dy–S 12.7 per nm² at 2.81–3.13 Å", "structure": {"cell_A": [[3.965, 3.965, 0.0], [-7.929, 7.929, 0.0], [0.0, 0.0, 50.4]], "symbols": "Cu S La O O La S Cu Cu S La O O La S Cu Cu S La O O La S Cu Cu S La O O La S Cu Cu S La O O La S Cu Cu S La O O La S Cu Cu S La O O La S Cu Cu S La O O La S Cu Cu S La O O La S Cu Cu S La O O La S Cu Cu S La O O La S Cu Cu S La O O La S Cu Dy Dy Dy Dy Dy Dy Dy Dy Dy Dy Dy Dy Dy Dy Dy Dy Dy Dy Dy Dy Dy Dy Dy Dy", "substrate_atoms": 96, "positions_from_the_learned_potential_A": [[-0.01, 7.92, 7.09], [-3.96, 5.94, 7.88], [-1.98, 3.97, 9.63], [-3.96, 3.96, 10.87], [-1.98, 5.95, 10.89], [-3.96, 5.95, 12.15], [-1.98, 3.96, 13.74], [-3.96, 3.96, 15.09], [-1.98, 5.95, 15.09], [-3.96, 5.95, 16.44], [-1.98, 3.96, 18.06], [-3.96, 3.96, 19.32], [-1.98, 5.95, 19.32], [-3.96, 5.95, 20.59], [-1.98, 3.96, 22.21], [-3.96, 3.96, 23.55], [-1.98, 5.95, 23.55], [-3.96, 5.95, 24.9], [-1.99, 3.97, 26.47], [-3.97, 3.97, 27.76], [-1.99, 5.96, 27.77], [-3.97, 5.94, 29.02], [-1.93, 3.93, 30.58], [-2.1, 5.93, 31.8], [-3.97, 7.92, 7.09], [-3.96, 9.9, 7.88], [-1.98, 7.93, 9.63], [-3.96, 7.93, 10.87], [-5.95, 5.95, 10.89], [-3.96, 9.91, 12.15], [-1.98, 7.93, 13.74], [-3.96, 7.93, 15.09], [-5.95, 5.95, 15.09], [-3.96, 9.91, 16.44], [-1.98, 7.93, 18.06], [-3.96, 7.93, 19.32], [-5.95, 5.95, 19.32], [-3.96, 9.91, 20.59], [-1.98, 7.93, 22.21], [-3.96, 7.93, 23.55], [-5.95, 5.95, 23.55], [-3.96, 9.91, 24.9], [-1.99, 7.93, 26.5], [-3.96, 7.93, 27.81], [-5.95, 5.95, 27.78], [-3.97, 9.92, 29.02], [-1.83, 8.02, 30.79], [-3.96, 7.9, 32.01], [-3.97, 11.88, 7.09], [0.0, 1.97, 7.88], [-5.94, 7.93, 9.63], [-7.93, 7.93, 10.87], [-5.95, 9.91, 10.89], [0.0, 1.98, 12.15], [-5.95, 7.93, 13.74], [0.0, 0.0, 15.09], [1.98, 1.98, 15.09], [0.0, 1.98, 16.44], [-5.95, 7.93, 18.06], [0.0, 0.0, 19.32], [1.98, 1.98, 19.32], [0.0, 1.98, 20.59], [-5.95, 7.93, 22.21], [0.0, 0.0, 23.55], [1.98, 1.98, 23.55], [0.0, 1.98, 24.9], [-5.94, 7.92, 26.5], [-3.96, 11.89, 27.75], [-5.94, 9.9, 27.78], [-0.01, 1.99, 28.98], [-6.11, 7.84, 30.82], [1.99, 2.02, 31.8], [-0.01, 3.95, 7.09], [0.0, 5.94, 7.88], [1.98, 3.97, 9.63], [0.0, 3.96, 10.87], [-1.98, 1.98, 10.89], [0.0, 5.95, 12.15], [1.98, 3.96, 13.74], [0.0, 3.96, 15.09], [-1.98, 1.98, 15.09], [-0.0, 5.95, 16.44], [1.98, 3.96, 18.06], [0.0, 3.96, 19.32], [-1.98, 1.98, 19.32], [-0.0, 5.95, 20.59], [1.98, 3.96, 22.21], [0.0, 3.96, 23.55], [-1.98, 1.98, 23.55], [-0.0, 5.95, 24.9], [1.98, 3.96, 26.47], [-0.0, 3.97, 27.73], [1.98, 5.95, 27.72], [0.01, 5.94, 28.98], [1.92, 4.0, 30.57], [1.96, 5.94, 31.89], [-3.98, 7.94, 43.31], [-3.32, 11.24, 42.28], [-5.3, 9.26, 40.29], [-2.0, 9.92, 39.27], [-3.98, 7.93, 37.28], [-0.71, 8.62, 36.21], [-5.22, 9.17, 34.29], [-1.99, 9.9, 32.97], [1.31, 2.65, 43.31], [1.96, 5.96, 42.28], [-0.02, 3.97, 40.29], [3.29, 4.63, 39.27], [1.25, 2.7, 37.04], [-3.29, 11.2, 36.2], [-0.02, 3.97, 32.97], [3.68, 4.21, 32.79], [-1.34, 5.3, 43.31], [-0.68, 8.6, 42.28], [-2.66, 6.62, 40.29], [0.64, 7.28, 39.27], [-1.28, 5.23, 37.05], [1.96, 5.95, 35.6], [-2.74, 6.67, 34.31], [-3.71, 3.71, 32.78]], "relaxed_positions_A": [[-0.01, 7.92, 7.09], [-3.96, 5.94, 7.88], [-1.98, 3.97, 9.63], [-3.96, 3.96, 10.87], [-1.98, 5.95, 10.89], [-3.96, 5.95, 12.15], [-1.98, 3.96, 13.74], [-3.96, 3.96, 15.09], [-1.98, 5.95, 15.09], [-3.96, 5.95, 16.44], [-1.98, 3.96, 18.06], [-3.96, 3.96, 19.32], [-1.98, 5.95, 19.32], [-3.96, 5.95, 20.59], [-1.98, 3.96, 22.21], [-3.96, 3.96, 23.55], [-1.98, 5.95, 23.55], [-3.96, 5.95, 24.9], [-1.99, 3.97, 26.5], [-3.97, 3.97, 27.78], [-1.99, 5.95, 27.8], [-3.97, 5.93, 29.08], [-1.94, 3.89, 30.62], [-1.99, 5.93, 31.85], [-3.97, 7.92, 7.09], [-3.96, 9.9, 7.88], [-1.98, 7.93, 9.63], [-3.96, 7.93, 10.87], [-5.95, 5.95, 10.89], [-3.96, 9.91, 12.15], [-1.98, 7.93, 13.74], [-3.96, 7.93, 15.09], [-5.95, 5.95, 15.09], [-3.96, 9.91, 16.44], [-1.98, 7.93, 18.06], [-3.96, 7.93, 19.32], [-5.95, 5.95, 19.32], [-3.96, 9.91, 20.59], [-1.98, 7.93, 22.21], [-3.96, 7.93, 23.55], [-5.95, 5.95, 23.55], [-3.96, 9.91, 24.9], [-1.99, 7.93, 26.53], [-3.97, 7.93, 27.84], [-5.95, 5.95, 27.81], [-3.96, 9.92, 29.08], [-1.84, 8.03, 30.83], [-3.96, 7.9, 32.07], [-3.97, 11.88, 7.09], [0.0, 1.97, 7.88], [-5.94, 7.93, 9.63], [-7.93, 7.93, 10.87], [-5.95, 9.91, 10.89], [0.0, 1.98, 12.15], [-5.95, 7.93, 13.74], [0.0, 0.0, 15.09], [1.98, 1.98, 15.09], [0.0, 1.98, 16.44], [-5.95, 7.93, 18.06], [0.0, 0.0, 19.32], [1.98, 1.98, 19.32], [0.0, 1.98, 20.59], [-5.95, 7.93, 22.21], [0.0, 0.0, 23.55], [1.98, 1.98, 23.55], [0.0, 1.98, 24.9], [-5.94, 7.93, 26.54], [-3.96, 11.89, 27.78], [-5.94, 9.91, 27.8], [-0.01, 1.99, 29.03], [-6.1, 7.84, 30.84], [1.97, 2.01, 31.85], [-0.01, 3.95, 7.09], [0.0, 5.94, 7.88], [1.98, 3.97, 9.63], [0.0, 3.96, 10.87], [-1.98, 1.98, 10.89], [0.0, 5.95, 12.15], [1.98, 3.96, 13.74], [0.0, 3.96, 15.09], [-1.98, 1.98, 15.09], [0.0, 5.95, 16.44], [1.98, 3.96, 18.06], [0.0, 3.96, 19.32], [-1.98, 1.98, 19.32], [0.0, 5.95, 20.59], [1.98, 3.96, 22.21], [0.0, 3.96, 23.55], [-1.98, 1.98, 23.55], [0.0, 5.95, 24.9], [1.99, 3.96, 26.5], [-0.0, 3.96, 27.75], [1.98, 5.95, 27.74], [0.01, 5.94, 29.03], [1.94, 4.04, 30.62], [1.97, 5.94, 31.97], [-3.97, 7.93, 43.18], [-3.32, 11.23, 42.15], [-5.3, 9.25, 40.16], [-1.99, 9.91, 39.14], [-3.98, 7.93, 37.2], [-0.68, 8.63, 36.16], [-5.26, 9.2, 34.33], [-1.99, 9.91, 33.04], [1.31, 2.64, 43.18], [1.97, 5.95, 42.15], [-0.01, 3.96, 40.16], [3.29, 4.62, 39.14], [1.24, 2.7, 36.97], [-3.3, 11.19, 36.16], [-0.01, 3.96, 33.07], [3.7, 4.21, 32.8], [-1.33, 5.29, 43.18], [-0.67, 8.59, 42.15], [-2.65, 6.61, 40.16], [0.65, 7.27, 39.14], [-1.26, 5.23, 36.98], [1.97, 5.95, 35.6], [-2.68, 6.65, 34.34], [-3.72, 3.73, 32.8]], "largest_force_eV_per_A": 0.029}, "notes_on_the_results": {"known_limit": "An outer plane is only partly filled on LaCuOS(001) (which keeps Cu of a plane of Cu₂). Such a face's bare levels may be far from a real surface's, and so may the line-up where the crystals hardly bond. Against measurements of liquid metals on crystals with a gap, this method's works of separation did worse than predicting no change. They are those of ideal, clean faces, and can be many times the measured ones, above all on diamond, SiC and nitrides. Where our DFT code holds a lanthanide's 4f shell in the core, it uses pslibrary's PAW files with an added f projector. That projector was set by agreement with VASP, so a repeat in VASP isn't wholly independent.", "warnings": ["The interface has rearranged, moving an atom of Cu in LaCuOS by 2.8 Å. The work includes that, and another search could end elsewhere."]}, "run_times": ["structure search with the learned potential PET-MAD and D3 (120 atoms): 240 s on 16 vCPUs (AMD EPYC).", "r²SCAN+rVV10 potentials and edges of a bulk crystal in our DFT code (8 atoms): 4 s on 16 vCPUs (AMD EPYC).", "HSE06 band edges of a bulk crystal in our DFT code (8 atoms): 9 s on 16 vCPUs (AMD EPYC).", "r²SCAN+rVV10 relaxation of a slab in our DFT code, 3 runs (24 to 120 atoms): 59 to 564 s each on 16 vCPUs (AMD EPYC, Intel Xeon).", "r²SCAN+rVV10 single point of a slab in our DFT code, 3 runs (24 to 120 atoms): 69 to 482 s each on 16 vCPUs (AMD EPYC, Intel Xeon)."]}